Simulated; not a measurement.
{"series": "Paramagnetic pairs with O on a site of C in 4H-SiC, at the charge -1", "what_changes": "its partner (a small v is a vacancy)", "about": "These values are gathered from the members' own records, and the series may have further members that aren't given here. A pair of members is compared in the methods that have both. The methods disagree on it if two put it in opposite orders, each by more than any stated margin, and it's otherwise too close to tell if one is within that margin. Signs are counted likewise. A percentage is null where the mean size is within the margin. Agreement between methods doesn't show that they're right.", "quantities": [{"quantity": "the principal hyperfine coupling of ¹³C, for the shell and along the axis where it's largest in HSE06, in MHz", "methods_and_checks": ["These are calculated by DFT in VASP, in HSE06, a dielectric-dependent PBE0, r²SCAN and PBEsol, all at HSE06's static structure, with no spin–orbit coupling. Even in the hybrids, a small isotropic part can be off by tens of per cent or more for that reason, as each record's tests on radicals show. Each cell has one k-point. For the same spin density a coupling goes as 1/S. Against measured couplings, HSE06's median error in size was 7% for nuclei other than transition-metal guests' own, which passed our check, and 39% for those, which missed it: d³ and d⁵ ions were too small, and the d⁷ and d⁸ ions of Co, Ni and Cu too large."], "members": [{"member": "Mg_Si, S = 1/2", "note": "on the hexagonal site of C and the quasi-cubic site of Si", "HSE06": 32.1, "DD-PBE0": 32.3, "r²SCAN": 33.2, "PBEsol": 33.0}, {"member": "O_C, S = 1/2", "note": "on the hexagonal site of C and the hexagonal site of C. In PBEsol this coupling differs between the one k-point and a mesh by 13% of the larger.", "HSE06": 47.1, "DD-PBE0": 43.9, "r²SCAN": 50.3, "PBEsol": 34.7}, {"member": "Ti_Si, S = 1/2", "note": "on the hexagonal site of C and the quasi-cubic site of Si; the PAW file's error in its metal's a is large", "HSE06": -12.8, "DD-PBE0": -12.2, "r²SCAN": -9.25, "PBEsol": -10.6}, {"member": "v_C, S = 1/2", "note": "on the hexagonal site of C and the quasi-cubic site of C", "HSE06": 77.9, "DD-PBE0": 73.9, "r²SCAN": 80.3, "PBEsol": 62.9}, {"member": "v_Si, S = 1/2", "note": "on the hexagonal site of C and the quasi-cubic site of Si", "HSE06": 238.0, "DD-PBE0": 220.0, "r²SCAN": 276.0, "PBEsol": 176.0}], "agreement": {"margin": 1.0, "all methods": {"on_each_member's_sign": {"agree": 5, "disagree": 0}, "on_each_pair's_order": {"agree": 10, "disagree": 0}}, "DD-PBE0 against HSE06": {"on_each_member's_sign": {"agree": 5, "disagree": 0}, "on_each_pair's_order": {"agree": 10, "disagree": 0}, "mean_difference": -4.88, "mean_absolute_difference_as_percent_of_the_mean_size": 6.4, "mean_absolute_difference_in_changes_between_members_as_percent_of_their_mean_size": 7.6}, "r²SCAN against HSE06": {"on_each_member's_sign": {"agree": 5, "disagree": 0}, "on_each_pair's_order": {"agree": 10, "disagree": 0}, "mean_difference": 9.65, "mean_absolute_difference_as_percent_of_the_mean_size": 11.8, "mean_absolute_difference_in_changes_between_members_as_percent_of_their_mean_size": 13.7}, "PBEsol against HSE06": {"on_each_member's_sign": {"agree": 5, "disagree": 0}, "on_each_pair's_order": {"agree": 10, "disagree": 0}, "mean_difference": -17.3, "mean_absolute_difference_as_percent_of_the_mean_size": 22.7, "mean_absolute_difference_in_changes_between_members_as_percent_of_their_mean_size": 26.4}}}, {"quantity": "the principal hyperfine coupling of ²⁹Si, for the shell and along the axis where it's largest in HSE06, in MHz", "methods_and_checks": ["These are calculated by DFT in VASP, in HSE06, a dielectric-dependent PBE0, r²SCAN and PBEsol, all at HSE06's static structure, with no spin–orbit coupling. Even in the hybrids, a small isotropic part can be off by tens of per cent or more for that reason, as each record's tests on radicals show. Each cell has one k-point. For the same spin density a coupling goes as 1/S. Against measured couplings, HSE06's median error in size was 7% for nuclei other than transition-metal guests' own, which passed our check, and 39% for those, which missed it: d³ and d⁵ ions were too small, and the d⁷ and d⁸ ions of Co, Ni and Cu too large."], "members": [{"member": "Mg_Si, S = 1/2", "note": "on the hexagonal site of C and the quasi-cubic site of Si", "HSE06": -209.0, "DD-PBE0": -196.0, "r²SCAN": -241.0, "PBEsol": -170.0}, {"member": "O_C, S = 1/2", "note": "on the hexagonal site of C and the hexagonal site of C", "HSE06": -313.0, "DD-PBE0": -294.0, "r²SCAN": -319.0, "PBEsol": -246.0}, {"member": "Ti_Si, S = 1/2", "note": "on the hexagonal site of C and the quasi-cubic site of Si; the PAW file's error in its metal's a is large", "HSE06": 84.3, "DD-PBE0": 78.7, "r²SCAN": 108.0, "PBEsol": 54.1}, {"member": "v_C, S = 1/2", "note": "on the hexagonal site of C and the quasi-cubic site of C", "HSE06": -782.0, "DD-PBE0": -735.0, "r²SCAN": -754.0, "PBEsol": -616.0}, {"member": "v_Si, S = 1/2", "note": "on the hexagonal site of C and the quasi-cubic site of Si", "HSE06": 33.2, "DD-PBE0": 29.2, "r²SCAN": 31.8, "PBEsol": 21.5}], "agreement": {"margin": 1.0, "all methods": {"on_each_member's_sign": {"agree": 5, "disagree": 0}, "on_each_pair's_order": {"agree": 10, "disagree": 0}}, "DD-PBE0 against HSE06": {"on_each_member's_sign": {"agree": 5, "disagree": 0}, "on_each_pair's_order": {"agree": 10, "disagree": 0}, "mean_difference": 13.9, "mean_absolute_difference_as_percent_of_the_mean_size": 6.2, "mean_absolute_difference_in_changes_between_members_as_percent_of_their_mean_size": 6.2}, "r²SCAN against HSE06": {"on_each_member's_sign": {"agree": 5, "disagree": 0}, "on_each_pair's_order": {"agree": 10, "disagree": 0}, "mean_difference": 2.46, "mean_absolute_difference_as_percent_of_the_mean_size": 6.4, "mean_absolute_difference_in_changes_between_members_as_percent_of_their_mean_size": 7.2}, "PBEsol against HSE06": {"on_each_member's_sign": {"agree": 5, "disagree": 0}, "on_each_pair's_order": {"agree": 10, "disagree": 0}, "mean_difference": 46.0, "mean_absolute_difference_as_percent_of_the_mean_size": 22.1, "mean_absolute_difference_in_changes_between_members_as_percent_of_their_mean_size": 22.7}}}]}